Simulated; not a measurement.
{"material": "P4/nmm Ba₂OTe(001) on P6₃mc MgTe(10-10)", "family": "junctions of semiconductors and insulators", "design": {"substrate": "MgTe", "film": "Ba2OTe", "fit": 1}, "method": "One abrupt interface between two stoichiometric slabs in vacuum, at 0 K, with the film strained to the substrate. Indices are on the axes of each space group's standard setting. Each crystal was relaxed beforehand in r²SCAN+rVV10 in VASP. The learned potential PET-MAD ranked its faces and endings, and with D3 chose the arrangement, and but for magnetic metals and some other magnets set the film's thinning and inner displacements and each slab's far face, which DFT holds as they are. r²SCAN+rVV10 in our DFT code (PAW, 480 eV, dipole correction) relaxed up to 6 Å on each side of the interface, and the same atoms of each slab alone, for up to three pairs of endings. The values are those of the pair with the highest work of separation less the cost of its two cuts, which is the potential's less what the bare slabs gain in DFT. Band edges are those of the unstrained bulk crystals in HSE06, plus any spin–orbit shift from r²SCAN in VASP, lined up by the atoms' potentials in each slab's middle, and followed to the interface along any field there.", "check_against_measurements": {"summary": "The valence offsets were compared with published measurements on 103 pairs, whatever face was measured, and the conduction offsets on 40, many of them derived from measured gaps. They were 0.91 and 0.93 eV off (root mean square). Half of the valence offsets were within 0.38 eV, but 19 missed by over 1 eV, and the worst by 3.9 eV. Sorted afterwards, those with a face that is said to be made neutral by a partly filled plane, or with a warning of a field, did no better than predicting no change, and those with a gap of over 6 eV were about 1.2 eV off. The work and the dipole are unchecked. About a fifth of the library was added after this comparison: most of its magnets, ordered alloys and semimetals, every crystal of over 24 atoms, and those with Pr, Nd or a noble gas.", "properties": {"valence offset": {"bar": "missed, with a mean error in a change of 0.92 eV, against a bar of 0.35 and 1.76 for predicting no change", "least_change_taken_as_resolved": "0.95 eV"}, "conduction offset": {"bar": "missed, with a mean error in a change of 0.70 eV, against a bar of 0.35 and 1.42 for predicting no change", "least_change_taken_as_resolved": "0.95 eV"}}}, "warnings": ["Nothing tests how far the two crystals would react in time, or whether this interface could be grown. Other faces, endings or oxygen contents can give very different values."], "caution": "Some of these results are doubtful; see the notes after them.", "substrate": {"formula": "MgTe", "space_group": "P6_3mc", "lattice_lengths_A": [4.554, 4.554, 7.436], "face": "(10-10)", "cells_in_the_ending": 1, "outer_planes_before_relaxing": "MgTe, MgTe at 1.3 Å", "on_the_relaxed_bare_face": "each element's outermost atom lies at a depth of 0.0 Å for Te and 0.9 Å for Mg", "hse06_gap_eV": 3.11, "r2scan_rvv10_gap_without_spin_orbit_coupling_eV": 3.15, "spin_orbit_coupling_included": true, "bare_ionisation_energy_eV": 6.28, "bare_electron_affinity_eV": 3.17}, "film": {"formula": "Ba2OTe", "space_group": "P4/nmm", "lattice_lengths_A": [5.042, 5.042, 9.982], "face": "(001)", "cells_in_the_ending": 1, "outer_planes_before_relaxing": "Ba, Te at 0.4 Å, O at 2.4 Å", "on_the_relaxed_bare_face": "each element's outermost atom lies at a depth of 0.0 Å for Ba, 0.3 Å for Te and 2.4 Å for O", "note": "The lattice lengths are the unstrained crystal's, and the bare levels the strained film's.", "hse06_gap_eV": 2.42, "r2scan_rvv10_gap_without_spin_orbit_coupling_eV": 2.1, "spin_orbit_coupling_included": true, "bare_ionisation_energy_eV": 4.38, "bare_electron_affinity_eV": 1.96}, "fit": "4 cells of Ba₂OTe(001) on 3 of MgTe(10-10), with [110] along [0001], in 101.6 Å² and 124 atoms; the film is strained by +4.3% and −4.2% in the plane and +0.1% along its normal", "values": {"valence_offset_eV": 0.39, "conduction_offset_eV": -0.3, "work_of_separation_J_per_m2": 0.39, "shortest_distance_across_A": 2.92, "interface_dipole_eV": -1.5, "alignment": "straddling (type I), with the lower conduction edge in Ba₂OTe and the higher valence edge in Ba₂OTe"}, "standard_errors": {}, "definitions": {"valence_offset_eV": "The film's valence edge less the substrate's.", "conduction_offset_eV": "The film's conduction edge less the substrate's.", "work_of_separation_J_per_m2": "The energy to part the interface into two relaxed slabs, with the film still strained.", "shortest_distance_across_A": "The shortest distance between an atom of the substrate and one of the film.", "interface_dipole_eV": "How far joining raises the film's levels against the substrate's, from where a common vacuum level puts them."}, "search": ["the learned potential PET-MAD, with D3's dispersion, relaxed 32 placings, and has a work of separation of 0.37 J/m² for this one", "MgTe ends, before relaxing and in one cell of its face, in MgTe, MgTe at 1.3 Å", "Ba₂OTe ends, before relaxing and in one cell of its face, in Ba, Te at 0.4 Å, O at 2.4 Å"], "other_endings": [], "bonding": "shortest distance across 2.92 Å (Te–Mg, the film's atom first); contacts within 1.17 times their covalent radii and 0.7 Å of both atoms' shortest: Te–Mg 2.0 per nm² at 2.92–2.93 Å, Ba–Te 3.0 per nm² at 3.51–3.67 Å, Ba–Mg 1.0 per nm² at 4.11 Å", "structure": {"cell_A": [[0.0, 7.436, 0.0], [-13.663, 0.0, 0.0], [0.0, 0.0, 50.4]], "symbols": "Mg Te Mg Te Mg Te Mg Te Mg Te Mg Te Mg Te Mg Te Mg Te Mg Te Mg Te Mg Te Mg Te Mg Te Mg Te Mg Te Mg Te Mg Te Mg Te Mg Te Mg Te Mg Te Mg Te Mg Te Mg Te Mg Te Mg Te Mg Te Mg Te Mg Te Ba Te O Ba Ba O Te Ba Ba Te O Ba Ba O Te Ba Ba Te O Ba Ba O Te Ba Ba Te O Ba Ba O Te Ba Ba Te O Ba Ba O Te Ba Ba Te O Ba Ba O Te Ba Ba Te O Ba Ba O Te Ba Ba Te O Ba Ba O Te Ba", "substrate_atoms": 60, "positions_from_the_learned_potential_A": [[-4.55, 6.94, 7.66], [-4.56, 4.42, 6.8], [-6.83, 3.75, 8.23], [-6.83, 0.88, 8.36], [-6.83, 7.42, 11.02], [-6.83, 4.64, 10.93], [-9.11, 3.74, 12.28], [-9.11, 0.95, 12.28], [-4.55, 0.02, 14.91], [-4.55, 4.66, 14.91], [-6.83, 3.74, 16.22], [-6.83, 0.95, 16.22], [-6.83, 0.02, 18.85], [-6.83, 4.66, 18.85], [-9.07, 3.76, 20.08], [-9.12, 0.99, 20.08], [-4.56, 7.23, 22.76], [-4.58, 4.43, 23.18], [-7.14, 3.46, 24.28], [-6.8, 0.76, 24.02], [-13.66, 6.94, 7.66], [-0.0, 4.42, 6.8], [-2.28, 3.75, 8.23], [-2.27, 0.88, 8.36], [-2.28, 7.42, 11.02], [-2.28, 4.64, 10.93], [-4.55, 3.74, 12.28], [-4.55, 0.95, 12.28], [-0.0, 0.02, 14.91], [-0.0, 4.66, 14.91], [-2.28, 3.74, 16.22], [-2.28, 0.95, 16.22], [-2.28, 0.02, 18.85], [-2.28, 4.66, 18.85], [-4.56, 3.72, 20.36], [-4.56, 0.91, 20.17], [-13.63, 0.1, 22.72], [-0.08, 4.71, 22.74], [-2.06, 3.45, 24.3], [-2.3, 0.75, 23.98], [-9.11, 6.94, 7.66], [-9.11, 4.42, 6.8], [-11.39, 3.75, 8.23], [-11.38, 0.88, 8.36], [-11.39, 7.42, 11.02], [-11.39, 4.64, 10.93], [-13.66, 3.74, 12.28], [-13.66, 0.95, 12.28], [-9.11, 0.02, 14.91], [-9.11, 4.66, 14.91], [-11.39, 3.74, 16.22], [-11.39, 0.95, 16.22], [-11.39, 0.02, 18.85], [-11.39, 4.66, 18.85], [-0.04, 3.75, 20.09], [-13.64, 0.98, 20.1], [-9.11, 0.13, 22.7], [-9.06, 4.75, 22.71], [-11.39, 3.39, 22.91], [-11.37, 0.99, 24.07], [-8.08, 3.08, 43.6], [-11.49, 3.07, 43.27], [-8.08, 3.08, 41.21], [-9.8, 1.21, 40.31], [-9.8, 4.93, 40.32], [-11.5, 3.07, 39.44], [-8.09, 3.07, 37.35], [-11.5, 3.07, 37.0], [-8.09, 3.07, 33.67], [-11.5, 3.07, 33.32], [-8.09, 3.07, 31.23], [-9.81, 1.22, 30.37], [-9.79, 4.98, 30.34], [-11.49, 3.07, 29.43], [-8.02, 3.37, 27.08], [-11.49, 3.15, 27.02], [-1.25, 3.08, 43.6], [-4.66, 3.07, 43.27], [-1.25, 3.08, 41.21], [-2.96, 1.21, 40.31], [-2.97, 4.93, 40.32], [-4.67, 3.07, 39.44], [-1.26, 3.07, 37.35], [-4.67, 3.07, 37.0], [-1.25, 3.07, 33.67], [-4.67, 3.07, 33.32], [-1.25, 3.07, 31.23], [-2.97, 1.19, 30.39], [-2.97, 4.95, 30.31], [-4.67, 3.05, 29.43], [-1.28, 3.35, 27.11], [-4.65, 2.89, 27.03], [-11.5, 6.79, 43.6], [-1.25, 6.79, 43.27], [-11.5, 6.8, 41.21], [-13.21, 4.93, 40.31], [-13.22, 1.21, 40.32], [-1.25, 6.79, 39.44], [-11.5, 6.79, 37.35], [-1.26, 6.79, 37.0], [-11.5, 6.79, 33.67], [-1.25, 6.79, 33.32], [-11.5, 6.79, 31.23], [-13.21, 4.96, 30.35], [-13.18, 1.2, 30.37], [-1.25, 6.86, 29.51], [-11.51, 6.72, 27.61], [-1.24, 6.88, 27.04], [-4.66, 6.79, 43.6], [-8.08, 6.79, 43.27], [-4.66, 6.8, 41.21], [-6.38, 4.93, 40.31], [-6.38, 1.21, 40.32], [-8.09, 6.79, 39.44], [-4.67, 6.79, 37.35], [-8.09, 6.79, 37.0], [-4.67, 6.79, 33.67], [-8.08, 6.79, 33.32], [-4.67, 6.79, 31.23], [-6.37, 4.97, 30.29], [-6.36, 1.21, 30.38], [-8.09, 6.87, 29.48], [-4.67, 6.73, 27.57], [-8.11, 6.9, 27.01]], "relaxed_positions_A": [[-4.55, 6.94, 7.66], [-4.56, 4.42, 6.8], [-6.83, 3.75, 8.23], [-6.83, 0.88, 8.36], [-6.83, 7.42, 11.02], [-6.83, 4.64, 10.93], [-9.11, 3.74, 12.28], [-9.11, 0.95, 12.28], [-4.55, 0.02, 14.91], [-4.55, 4.66, 14.91], [-6.83, 3.74, 16.22], [-6.83, 0.95, 16.22], [-6.83, 0.02, 18.85], [-6.83, 4.66, 18.85], [-9.07, 3.77, 20.1], [-9.12, 0.99, 20.08], [-4.57, 7.23, 22.77], [-4.58, 4.43, 23.19], [-7.16, 3.46, 24.29], [-6.81, 0.77, 24.01], [-13.66, 6.94, 7.66], [-0.0, 4.42, 6.8], [-2.28, 3.75, 8.23], [-2.27, 0.88, 8.36], [-2.28, 7.42, 11.02], [-2.28, 4.64, 10.93], [-4.55, 3.74, 12.28], [-4.55, 0.95, 12.28], [0.0, 0.02, 14.91], [0.0, 4.66, 14.91], [-2.28, 3.74, 16.22], [-2.28, 0.95, 16.22], [-2.28, 0.02, 18.85], [-2.28, 4.66, 18.85], [-4.56, 3.72, 20.38], [-4.56, 0.9, 20.17], [-13.63, 0.11, 22.72], [-0.08, 4.73, 22.75], [-2.04, 3.45, 24.3], [-2.3, 0.76, 23.96], [-9.11, 6.94, 7.66], [-9.11, 4.42, 6.8], [-11.39, 3.75, 8.23], [-11.38, 0.88, 8.36], [-11.39, 7.42, 11.02], [-11.39, 4.64, 10.93], [-13.66, 3.74, 12.28], [-13.66, 0.95, 12.28], [-9.11, 0.02, 14.91], [-9.11, 4.66, 14.91], [-11.39, 3.74, 16.22], [-11.39, 0.95, 16.22], [-11.39, 0.02, 18.85], [-11.39, 4.66, 18.85], [-0.04, 3.76, 20.11], [-13.65, 0.98, 20.09], [-9.12, 0.14, 22.71], [-9.06, 4.76, 22.72], [-11.39, 3.4, 22.93], [-11.37, 0.99, 24.07], [-8.08, 3.08, 43.61], [-11.49, 3.08, 43.28], [-8.08, 3.08, 41.23], [-9.79, 1.21, 40.33], [-9.8, 4.93, 40.33], [-11.5, 3.07, 39.46], [-8.08, 3.07, 37.36], [-11.5, 3.07, 37.01], [-8.08, 3.07, 33.69], [-11.5, 3.07, 33.34], [-8.08, 3.07, 31.25], [-9.81, 1.22, 30.38], [-9.79, 4.98, 30.35], [-11.49, 3.08, 29.43], [-8.03, 3.37, 27.09], [-11.49, 3.16, 27.03], [-1.24, 3.08, 43.61], [-4.66, 3.08, 43.28], [-1.24, 3.08, 41.23], [-2.96, 1.21, 40.33], [-2.96, 4.93, 40.33], [-4.67, 3.07, 39.46], [-1.25, 3.07, 37.36], [-4.67, 3.07, 37.01], [-1.25, 3.07, 33.69], [-4.66, 3.07, 33.34], [-1.25, 3.07, 31.25], [-2.97, 1.19, 30.4], [-2.97, 4.95, 30.31], [-4.66, 3.04, 29.43], [-1.28, 3.35, 27.12], [-4.65, 2.88, 27.04], [-11.49, 6.8, 43.61], [-1.24, 6.79, 43.28], [-11.49, 6.8, 41.23], [-13.21, 4.93, 40.33], [-13.21, 1.21, 40.33], [-1.25, 6.79, 39.46], [-11.5, 6.79, 37.36], [-1.25, 6.79, 37.01], [-11.5, 6.79, 33.69], [-1.25, 6.79, 33.34], [-11.5, 6.79, 31.25], [-13.21, 4.97, 30.36], [-13.18, 1.21, 30.38], [-1.25, 6.87, 29.49], [-11.5, 6.73, 27.61], [-1.23, 6.88, 27.03], [-4.66, 6.8, 43.61], [-8.07, 6.79, 43.28], [-4.66, 6.8, 41.23], [-6.38, 4.93, 40.33], [-6.38, 1.21, 40.33], [-8.08, 6.79, 39.46], [-4.67, 6.79, 37.36], [-8.08, 6.79, 37.01], [-4.67, 6.79, 33.69], [-8.08, 6.79, 33.34], [-4.67, 6.79, 31.25], [-6.37, 4.96, 30.3], [-6.36, 1.21, 30.39], [-8.08, 6.88, 29.47], [-4.66, 6.73, 27.56], [-8.11, 6.91, 27.01]], "largest_force_eV_per_A": 0.018}, "notes_on_the_results": {"warnings": ["The joined cell has rearranged, moving an atom of Mg in MgTe by 1.2 Å, and another search could end elsewhere."]}, "run_times": ["structure search with the learned potential PET-MAD and D3 (124 atoms): 123 s on 16 vCPUs (AMD EPYC).", "r²SCAN+rVV10 potentials and edges of a bulk crystal in our DFT code, 2 runs (4 to 8 atoms): 6 to 13 s each on 16 vCPUs (AMD EPYC).", "HSE06 band edges of a bulk crystal in our DFT code, 2 runs (4 to 8 atoms): 8 to 11 s each on 16 vCPUs (AMD EPYC).", "r²SCAN+rVV10 relaxation of a slab in our DFT code, 3 runs (60 to 124 atoms): 22 to 309 s each on 16 vCPUs (AMD EPYC, Intel Xeon).", "r²SCAN+rVV10 single point of a slab in our DFT code, 3 runs (60 to 124 atoms): 35 to 384 s each on 16 vCPUs (AMD EPYC, Intel Xeon)."]}